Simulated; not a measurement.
{"formula": "AgAlS2", "space_group": "Pna2_1", "property": "effective masses", "method": {"name": "r²SCAN without spin–orbit coupling or phonons, as the bare bands' conductivity masses, averaged over each edge's carriers at 300 K", "program": "The DFT code and BoltzTraP2 26.3.1", "known_error": "In our tests against HSE06 with spin–orbit coupling, r²SCAN's mean masses were 8% off for the electrons of 12 semiconductors and 13% off for the holes of nine, which were mostly too light."}, "notes": ["A carrier's mass is the harmonic mean over directions.", "The distance to the next band is the least at one k-point, among the states within 0.1 eV of the edge.", "Coordinates of k are in the reciprocal axes of the conventional cell.", "The remaining notes are on the crystal's structure and ground state.", "r²SCAN puts Cu's and Ag's filled d levels too high, so such a compound's gap is typically 0.6 to 1.1 eV too narrow, and can close."], "caution": "Some of these results are doubtful; see the notes after them.", "structure": {"cell": {"a": 6.596, "b": 8.007, "c": 6.456}, "sites": [["Ag", "4a", 0.0853, 0.1262, 0], ["Al", "4a", 0.0702, 0.6255, 0.008], ["S", "4a", 0.0564, 0.6054, 0.6584], ["S", "4a", 0.1012, 0.1437, 0.6075]], "relaxed_in": "r²SCAN", "starting_structure": "a guess, made by putting other elements into another crystal's structure, and relaxing or resizing it with learned potentials"}, "values": {"electron_mass_mₑ": 0.25, "electron_masses_by_direction_mₑ": {"along c": 0.23, "along b": 0.26, "along a": 0.27}, "electron_density_of_states_mass_mₑ": 0.25, "effective_density_of_conduction_states_at_300_K_per_cm3": 3.1e+18, "conduction_bottom_at": "Γ", "distance_to_the_next_conduction_band_eV": 1.18, "hole_mass_mₑ": 2.5, "hole_masses_by_direction_mₑ": {"along a": 1.6, "along c": 2.7, "along b": 4.7}, "hole_density_of_states_mass_mₑ": 7.3, "effective_density_of_valence_states_at_300_K_per_cm3": 5e+20, "valence_top_at": "Γ", "distance_to_the_next_valence_band_eV": 0.0}, "ground_state": {"method": "r²SCAN", "program": "dft", "energy_above_hull_meV_per_atom": 0, "magnetic_order": "none"}, "notes_on_the_results": {"notes": ["With spin–orbit coupling the valence top is at a point near k = (0.29, 0.42, 0), so the holes' masses may differ from these."]}, "run_times": {"this_property": ["r²SCAN single point with band energies, 6 runs (16 atoms, 36 k-points): from 10 s (bands at 36 k-points) to 45 s (bands at 320 k-points) on 16 vCPUs (AMD EPYC), summing to 2.8 min.", "r²SCAN single point with band energies (16 atoms, 36 k-points, bands at 1 k-point): 13 s on 4 vCPUs (AMD EPYC).", "BoltzTraP2, band interpolation and Boltzmann transport (16 atoms, 7 bands, 717 irreducible k-points): 18 s on 4 vCPUs (AMD EPYC).", "Together these used 47 vCPU-minutes."]}}